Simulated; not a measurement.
{"formula": "ScNb3S6", "space_group": "P6_322", "property": "Bader charges", "method": {"name": "r²SCAN, with Bader's analysis of the density", "program": "our DFT code", "known_error": "In our tests on over 100 crystals, our DFT code's and VASP's mean charges of an element differed by 0.01 e in the median, and by about 0.3 e at most, in perchlorates, where our DFT code's match a calculation with all the electrons."}, "notes": ["A Bader charge is not an oxidation state: in a salt it's usually smaller, and in an alloy it also counts how the atoms share the space.", "Our own script averages the atoms' charges, and gives any maximum of the density on a bond between two like atoms of a non-metal or metalloid to those atoms."], "caution": "The crystal's structure or ground state is in some doubt; see the notes after the results.", "structure": {"cell": {"a": 5.809, "c": 12.968}, "sites": [["Sc", "2c", "1/3", "2/3", 0.25], ["Nb", "2a", 0, 0, 0], ["Nb", "4f", "1/3", "2/3", 0.5012], ["S", "12i", -0.0003, 0.3317, 0.1212]], "relaxed_in": "r²SCAN", "starting_structure": "a guess, made by putting other elements into another crystal's structure, and relaxing or resizing it with learned potentials"}, "values": {"mean_charges_e": {"Sc": 1.83, "Nb": 1.52, "S": -1.07}, "mean_basin_volumes_Å3": {"Sc": 10.3, "Nb": 13.4, "S": 23.2}}, "ground_state": {"method": "r²SCAN", "program": "our DFT code", "energy_above_hull_meV_per_atom": 0, "magnetic_order": "none"}, "notes_on_the_results": {"notes": ["The remaining notes are on the crystal's structure and ground state.", "In r²SCAN, a gap as narrow as this crystal's is often half the real one, or less."]}, "run_times": {"this_property": ["Our DFT code, r²SCAN single point with Bader charges (20 atoms, 147 k-points): 33 s on 4 vCPUs (AMD EPYC)."]}}